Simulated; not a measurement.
{"material": "P-3m1 PdTe₂(0001) on Pnma YScO₃(110)", "family": "metals on semiconductors and insulators", "design": {"substrate": "YScO3", "film": "PdTe2", "fit": 1}, "method": "One abrupt interface between two stoichiometric slabs in vacuum, at 0 K, with the film strained to the substrate. Indices are on the axes of each space group's standard setting. Each crystal was relaxed beforehand in r²SCAN+rVV10 in VASP. The learned potential PET-MAD ranked its faces and endings, and with D3 chose the arrangement, and but for magnetic metals and some other magnets set the film's thinning and inner displacements and each slab's far face, which DFT holds as they are. r²SCAN+rVV10 in our DFT code (PAW, 480 eV, dipole correction) relaxed up to 6 Å on each side of the interface, and the same atoms of each slab alone, for up to three pairs of endings. The values are those of the pair with the highest work of separation less the cost of its two cuts, which is the potential's less what the bare slabs gain in DFT. Band edges are those of the unstrained bulk crystals in HSE06, plus any spin–orbit shift from r²SCAN in VASP, lined up by the atoms' potentials in each slab's middle, and followed to the interface along any field there.", "check_against_measurements": {"summary": "The barriers were compared with published measurements on 249 pairs, whatever face was measured and with a pair's two barriers related by its measured gap, and were 0.45 eV off for electrons and 0.53 for holes (root mean square), with the largest misses on wide gaps. Their differences between two substrates under one metal beat predicting none, though for electrons only narrowly without the gaps of over 5 eV, but those between two metals on one substrate didn't: they were 0.44 eV off against 0.38, though 70% of those measured at 0.2 eV or more had the right sign. The works were compared with those of 62 pairs, mostly from liquid drops on ceramics or glass and then raised by 28% (the median by which the solid metals' calculated surface energies exceed their liquids' measured surface tensions), and were 0.76 J/m² too high on average, most of all on nitrides, SiC and diamond, and their differences were worse than predicting none (1.04 against 0.54 J/m²). The dipole is unchecked. Where two metals' barriers were calculated to differ by 0.65 eV or more, the measured difference was typically a third of that, so a ranking of metals is the calculation's, and may not hold in real contacts. The 25 electron barriers that were calculated at 0.6 eV or less, with 1.5 eV or more for holes, were 0.5 eV too low on average. About a fifth of the library was added after this comparison: most of its magnets, ordered alloys and semimetals, every crystal of over 24 atoms, and those with Pr, Nd or a noble gas. Eleven electron barriers with those metals, seven of them Cr's, were then 0.77 eV off, or 0.43 without Cr on BN, which was 2.2 eV too low. Three more were stopped unfinished.", "properties": {"electron barrier": {"bar": "missed, with an error in a change of substrate of 0.63 eV, against a bar of 0.40 and 1.31 for predicting no change", "least_change_taken_as_resolved": "0.65 eV"}, "hole barrier": {"bar": "missed, with an error in a change of substrate of 0.80 eV, against a bar of 0.40 and 1.71 for predicting no change", "least_change_taken_as_resolved": "0.8 eV"}}, "failed": {"a barrier's change between two metals on one substrate": "an error of 0.44 eV, against a bar of 0.40 and 0.38 for predicting no change", "work of separation": "an error in a change of 1.04 J/m², against a bar of 0.45 and 0.54 for predicting no change"}}, "known_limit": "Against measurements of liquid metals on crystals with a gap, this method's works of separation did worse than predicting no change. They are those of ideal, clean faces, and can be many times the measured ones, above all on diamond, SiC and nitrides.", "warnings": ["Nothing tests how far the two crystals would react in time, or whether this interface could be grown. Other faces, endings or oxygen contents can give very different values."], "caution": "Some of these results are doubtful; see the notes after them.", "substrate": {"formula": "YScO3", "space_group": "Pnma", "lattice_lengths_A": [5.715, 7.888, 5.417], "face": "(110)", "cells_in_the_ending": 1, "outer_planes_before_relaxing": "Y, O₂ at 0.5 Å, O at 0.9 Å, Sc₂ at 1.5 Å (the cut goes through a plane of YO₃, and leaves it partly filled, with O₂)", "on_the_relaxed_bare_face": "each element's outermost atom lies at a depth of 0.0 Å for Y, 0.1 Å for O and 1.2 Å for Sc", "hse06_gap_eV": 6.3, "r2scan_rvv10_gap_without_spin_orbit_coupling_eV": 5.03, "spin_orbit_coupling_included": true, "bare_ionisation_energy_eV": 5.86, "bare_electron_affinity_eV": -0.44}, "film": {"formula": "PdTe2", "space_group": "P-3m1", "lattice_lengths_A": [4.056, 4.056, 5.169], "face": "(0001)", "cells_in_the_ending": 1, "outer_planes_before_relaxing": "Te, Pd at 1.4 Å, Te at 2.7 Å", "on_the_relaxed_bare_face": "each element's outermost atom lies at a depth of 0.0 Å for Te and 1.3 Å for Pd", "note": "The lattice lengths are the unstrained crystal's, and the bare levels the strained film's.", "bare_work_function_eV": 4.88}, "fit": "7 cells of PdTe₂(0001) on 2 of YScO₃(110), with [1-540] along [001], in 105.5 Å² and 223 atoms; the film is strained by +4.8% and +1.0% in the plane and −3.5% along its normal", "values": {"electron_barrier_eV": 3.75, "hole_barrier_eV": 2.56, "work_of_separation_J_per_m2": 0.48, "shortest_distance_across_A": 2.06, "interface_dipole_eV": 1.57}, "standard_errors": {}, "definitions": {"electron_barrier_eV": "The substrate's conduction edge less the Fermi level.", "hole_barrier_eV": "The Fermi level less the substrate's valence edge.", "work_of_separation_J_per_m2": "The energy to part the interface into two relaxed slabs, with the film still strained.", "shortest_distance_across_A": "The shortest distance between an atom of the substrate and one of the film.", "interface_dipole_eV": "How far joining raises the film's levels against the substrate's, from where a common vacuum level puts them."}, "search": ["the learned potential PET-MAD, with D3's dispersion, relaxed 64 placings of 2 pairs of endings, and has a work of separation of 0.54 J/m² for this one", "YScO₃ ends, before relaxing and in one cell of its face, in Y, O₂ at 0.5 Å, O at 0.9 Å, Sc₂ at 1.5 Å (the cut goes through a plane of YO₃, and leaves it partly filled, with O₂)", "PdTe₂ ends, before relaxing and in one cell of its face, in Te, Pd at 1.4 Å, Te at 2.7 Å"], "other_endings": ["in the same DFT with YScO₃ ending in O₂, YO at 0.7 Å, Sc₂ at 1.4 Å, YO at 2.1 Å (the cut goes through a plane of YO₃, and leaves it partly filled, with O₂), which ranks 0.09 J/m² behind: electron barrier 2.78 eV, hole barrier 3.53 eV, dipole +0.83 eV and work of separation 0.49 J/m², with a bare ionisation energy of 7.58 eV for YScO₃ and Te–O nearest across (its joined cell's furthest atom, of O, moved 0.60 Å)"], "bonding": "shortest distance across 2.06 Å (Te–O, the film's atom first); contacts within 1.17 times their covalent radii and 0.7 Å of both atoms' shortest: Te–O 0.9 per nm² at 2.06 Å, Te–Y 2.8 per nm² at 2.98–3.27 Å, Te–Sc 0.9 per nm² at 3.29 Å, Pd–Y 0.9 per nm² at 3.43 Å", "structure": {"cell_A": [[-10.834, 0.0, 0.0], [-5.417, -9.741, 0.0], [0.0, 0.0, 46.08]], "symbols": "Y O O O Sc Sc O Y O O O O Y O Sc Sc O Y O O O O Y O Sc Sc O Y O O O O Y O Sc Sc O Y O O O O Y O Sc Sc O Y O O O O Y O Sc Sc O Y O O O O Y O Sc Sc O Y O O O O Y O Sc Sc O O O Y Y O O O Sc Sc O Y O O O O Y O Sc Sc O Y O O O O Y O Sc Sc O Y O O O O Y O Sc Sc O Y O O O O Y O Sc Sc O Y O O O O Y O Sc Sc O Y O O O O Y O Sc Sc O Y O O O O Y O Sc Sc O O O Y Te Pd Te Te Pd Te Te Pd Te Te Pd Te Te Pd Te Te Pd Te Te Pd Te Te Pd Te Te Pd Te Te Pd Te Te Pd Te Te Pd Te Te Pd Te Te Pd Te Te Pd Te Te Pd Te Te Pd Te Te Pd Te Te Pd Te Te Pd Te Te Pd Te", "substrate_atoms": 160, "positions_from_the_learned_potential_A": [[-10.9, -9.23, 6.52], [-9.96, -1.46, 6.61], [-7.56, -9.45, 6.69], [-6.14, -7.11, 7.02], [-7.95, -7.65, 7.69], [-10.74, -2.87, 7.72], [-9.74, -8.82, 8.28], [-8.34, -0.96, 8.4], [-8.78, -5.99, 8.47], [-6.26, -4.33, 8.8], [-9.17, -3.02, 8.85], [-6.17, -1.46, 8.91], [-5.42, -6.39, 9.01], [-7.1, -8.38, 9.34], [-10.83, -9.44, 9.99], [-8.07, -4.56, 9.78], [-9.19, -0.77, 10.49], [-10.72, -2.82, 10.78], [-10.14, -7.66, 10.82], [-7.08, -6.0, 11.0], [-9.73, -4.8, 11.11], [-7.42, -3.14, 11.3], [-8.02, -8.0, 11.37], [-6.47, -0.26, 11.64], [-8.13, -1.36, 12.2], [-10.83, -6.23, 12.2], [-9.81, -2.44, 12.78], [-8.23, -4.42, 13.06], [-8.83, -9.31, 13.09], [-6.44, -7.69, 13.31], [-9.15, -6.45, 13.4], [-6.12, -4.82, 13.62], [-5.52, -9.72, 13.65], [-7.1, -1.96, 13.93], [-10.83, -3.04, 14.51], [-8.13, -7.91, 14.51], [-9.15, -4.11, 15.09], [-10.73, -6.1, 15.37], [-10.13, -1.25, 15.4], [-7.1, -9.37, 15.62], [-9.81, -8.12, 15.71], [-7.42, -6.5, 15.93], [-8.02, -1.65, 15.96], [-6.44, -3.63, 16.24], [-8.13, -4.71, 16.82], [-10.83, -9.58, 16.82], [-9.81, -5.79, 17.4], [-8.23, -7.77, 17.69], [-8.83, -2.92, 17.72], [-6.44, -1.3, 17.93], [-9.15, -0.06, 18.03], [-6.12, -8.18, 18.24], [-5.52, -3.33, 18.28], [-7.1, -5.31, 18.56], [-10.83, -6.39, 19.14], [-8.13, -1.52, 19.14], [-9.19, -7.48, 19.71], [-10.72, -9.51, 19.97], [-10.11, -4.6, 20.03], [-7.01, -2.96, 20.22], [-9.78, -1.72, 20.35], [-7.44, -0.08, 20.48], [-8.0, -4.93, 20.58], [-6.5, -6.96, 20.82], [-8.14, -8.06, 21.37], [-10.76, -3.17, 21.56], [-9.8, -9.14, 21.97], [-8.12, -1.32, 22.32], [-8.82, -6.25, 22.49], [-6.47, -4.73, 22.55], [-8.94, -3.41, 22.52], [-6.07, -1.78, 22.84], [-5.61, -6.79, 22.87], [-7.04, -8.65, 23.03], [-5.26, -0.14, 23.68], [-8.07, -4.78, 23.67], [-8.89, -0.59, 24.23], [-10.18, -8.08, 24.55], [-7.26, -6.22, 24.9], [-8.12, -8.41, 24.88], [-5.48, -9.23, 6.52], [-4.55, -1.46, 6.61], [-12.98, -9.45, 6.69], [-11.56, -7.11, 7.02], [-13.37, -7.65, 7.69], [-5.33, -2.87, 7.72], [-15.15, -8.82, 8.28], [-2.92, -0.96, 8.4], [-3.36, -5.99, 8.47], [-11.68, -4.33, 8.8], [-3.75, -3.02, 8.85], [-11.59, -1.46, 8.91], [-10.84, -6.39, 9.01], [-12.51, -8.38, 9.34], [-5.42, -9.44, 9.99], [-2.65, -4.56, 9.78], [-3.77, -0.77, 10.49], [-5.3, -2.82, 10.78], [-4.73, -7.66, 10.82], [-12.5, -6.0, 11.0], [-4.32, -4.8, 11.11], [-2.0, -3.14, 11.3], [-13.44, -8.0, 11.37], [-1.05, -0.26, 11.64], [-2.71, -1.36, 12.2], [-5.42, -6.23, 12.2], [-4.39, -2.44, 12.78], [-2.81, -4.42, 13.06], [-14.24, -9.31, 13.09], [-11.86, -7.69, 13.31], [-3.73, -6.45, 13.4], [-11.54, -4.82, 13.62], [-10.94, -9.72, 13.65], [-1.68, -1.96, 13.93], [-5.42, -3.04, 14.51], [-13.54, -7.91, 14.51], [-3.73, -4.11, 15.09], [-5.31, -6.1, 15.37], [-4.71, -1.25, 15.4], [-12.52, -9.37, 15.62], [-15.23, -8.12, 15.71], [-12.84, -6.5, 15.93], [-2.61, -1.65, 15.96], [-11.86, -3.63, 16.24], [-2.71, -4.71, 16.82], [-5.42, -9.58, 16.82], [-4.39, -5.79, 17.4], [-13.64, -7.77, 17.69], [-3.41, -2.92, 17.72], [-1.03, -1.3, 17.93], [-3.73, -0.06, 18.03], [-11.54, -8.18, 18.24], [-10.94, -3.33, 18.28], [-12.52, -5.31, 18.56], [-5.42, -6.39, 19.14], [-2.71, -1.52, 19.14], [-14.6, -7.48, 19.7], [-5.32, -9.48, 19.99], [-4.71, -4.63, 20.06], [-12.43, -2.95, 20.22], [-4.36, -1.77, 20.34], [-2.02, -0.08, 20.5], [-13.41, -4.92, 20.6], [-11.92, -6.92, 20.83], [-13.52, -8.06, 21.32], [-5.36, -3.21, 21.57], [-15.24, -9.05, 22.01], [-2.72, -1.38, 22.28], [-14.25, -6.37, 22.6], [-11.84, -4.71, 22.47], [-3.52, -3.49, 22.5], [-11.5, -1.75, 22.83], [-11.0, -6.81, 22.91], [-12.38, -8.72, 22.97], [-10.72, -0.12, 23.71], [-13.34, -4.82, 23.71], [-3.43, -0.7, 24.24], [-5.0, -8.0, 24.61], [-12.45, -6.32, 24.63], [-13.72, -8.12, 24.55], [-4.3, -4.27, 39.56], [-6.65, -3.79, 38.27], [-5.12, -1.92, 36.98], [-4.4, -4.21, 34.59], [-6.74, -3.74, 33.29], [-5.21, -1.87, 31.99], [-4.58, -4.16, 29.45], [-6.9, -3.72, 28.12], [-5.37, -1.71, 26.97], [-3.52, -0.1, 39.56], [-11.29, -9.35, 38.27], [-9.77, -7.48, 36.98], [-3.62, -0.04, 34.59], [-11.38, -9.3, 33.29], [-9.85, -7.44, 31.99], [-9.05, -9.73, 29.64], [-11.43, -9.29, 28.51], [-10.08, -7.36, 27.2], [-11.26, -2.88, 39.56], [-2.78, -2.4, 38.27], [-1.26, -0.53, 36.98], [-11.36, -2.82, 34.59], [-2.87, -2.35, 33.29], [-1.34, -0.48, 31.99], [-11.52, -2.77, 29.63], [-3.01, -2.29, 28.24], [-1.33, -0.54, 26.96], [-5.07, -8.45, 39.56], [-7.42, -7.96, 38.27], [-5.9, -6.09, 36.98], [-5.17, -8.39, 34.59], [-7.51, -7.91, 33.29], [-5.98, -6.05, 31.99], [-5.3, -8.23, 29.64], [-7.6, -7.85, 28.21], [-6.15, -5.98, 26.73], [-7.39, -1.49, 39.56], [-9.74, -1.01, 38.27], [-13.64, -8.88, 36.98], [-7.49, -1.43, 34.59], [-9.83, -0.95, 33.29], [-13.72, -8.83, 31.99], [-7.6, -1.53, 29.65], [-9.93, -0.96, 28.36], [-13.78, -8.81, 27.42], [-12.03, -7.05, 39.56], [-14.39, -6.57, 38.27], [-12.86, -4.7, 36.98], [-12.14, -6.99, 34.59], [-3.64, -6.52, 33.29], [-12.95, -4.66, 31.99], [-12.12, -6.9, 29.8], [-3.73, -6.44, 28.35], [-13.15, -4.55, 26.95], [-8.16, -5.66, 39.56], [-10.52, -5.18, 38.27], [-8.99, -3.31, 36.98], [-8.27, -5.6, 34.59], [-10.61, -5.13, 33.29], [-9.08, -3.27, 31.99], [-8.38, -5.54, 29.5], [-10.74, -5.03, 28.3], [-9.24, -3.28, 26.8]], "relaxed_positions_A": [[-10.9, -9.23, 6.52], [-9.96, -1.46, 6.61], [-7.56, -9.45, 6.69], [-6.14, -7.11, 7.02], [-7.95, -7.65, 7.69], [-10.74, -2.87, 7.72], [-9.74, -8.82, 8.28], [-8.34, -0.96, 8.4], [-8.78, -5.99, 8.47], [-6.26, -4.33, 8.8], [-9.17, -3.02, 8.85], [-6.17, -1.46, 8.91], [-5.42, -6.39, 9.01], [-7.1, -8.38, 9.34], [-10.83, -9.44, 9.99], [-8.07, -4.56, 9.78], [-9.19, -0.77, 10.49], [-10.72, -2.82, 10.78], [-10.14, -7.66, 10.82], [-7.08, -6.0, 11.0], [-9.73, -4.8, 11.11], [-7.42, -3.14, 11.3], [-8.02, -8.0, 11.37], [-6.47, -0.26, 11.64], [-8.13, -1.36, 12.2], [-10.83, -6.23, 12.2], [-9.81, -2.44, 12.78], [-8.23, -4.42, 13.06], [-8.83, -9.31, 13.09], [-6.44, -7.69, 13.31], [-9.15, -6.45, 13.4], [-6.12, -4.82, 13.62], [-5.52, -9.72, 13.65], [-7.1, -1.96, 13.93], [-10.83, -3.04, 14.51], [-8.13, -7.91, 14.51], [-9.15, -4.11, 15.09], [-10.73, -6.1, 15.37], [-10.13, -1.25, 15.4], [-7.1, -9.37, 15.62], [-9.81, -8.12, 15.71], [-7.42, -6.5, 15.93], [-8.02, -1.65, 15.96], [-6.44, -3.63, 16.24], [-8.13, -4.71, 16.82], [-10.83, -9.58, 16.82], [-9.81, -5.79, 17.4], [-8.23, -7.77, 17.69], [-8.83, -2.92, 17.72], [-6.44, -1.3, 17.93], [-9.15, -0.06, 18.03], [-6.12, -8.18, 18.24], [-5.52, -3.33, 18.28], [-7.1, -5.31, 18.56], [-10.83, -6.39, 19.14], [-8.13, -1.52, 19.14], [-9.19, -7.48, 19.71], [-10.72, -9.5, 19.96], [-10.11, -4.61, 20.04], [-7.01, -2.96, 20.23], [-9.77, -1.72, 20.36], [-7.43, -0.09, 20.49], [-8.0, -4.93, 20.58], [-6.52, -6.96, 20.81], [-8.15, -8.07, 21.36], [-10.76, -3.19, 21.56], [-9.81, -9.11, 21.98], [-8.12, -1.33, 22.32], [-8.8, -6.28, 22.53], [-6.45, -4.75, 22.56], [-8.93, -3.43, 22.51], [-6.07, -1.79, 22.85], [-5.58, -6.81, 22.81], [-7.04, -8.67, 23.01], [-5.26, -0.14, 23.68], [-8.07, -4.79, 23.67], [-8.89, -0.58, 24.23], [-10.18, -8.09, 24.62], [-7.28, -6.18, 25.0], [-8.11, -8.42, 24.85], [-5.48, -9.23, 6.52], [-4.55, -1.46, 6.61], [-12.98, -9.45, 6.69], [-11.56, -7.11, 7.02], [-13.37, -7.65, 7.69], [-5.33, -2.87, 7.72], [-15.15, -8.82, 8.28], [-2.92, -0.96, 8.4], [-3.36, -5.99, 8.47], [-11.68, -4.33, 8.8], [-3.75, -3.02, 8.85], [-11.59, -1.46, 8.91], [-10.84, -6.39, 9.01], [-12.51, -8.38, 9.34], [-5.42, -9.44, 9.99], [-2.65, -4.56, 9.78], [-3.77, -0.77, 10.49], [-5.3, -2.82, 10.78], [-4.73, -7.66, 10.82], [-12.5, -6.0, 11.0], [-4.32, -4.8, 11.11], [-2.0, -3.14, 11.3], [-13.44, -8.0, 11.37], [-1.05, -0.26, 11.64], [-2.71, -1.36, 12.2], [-5.42, -6.23, 12.2], [-4.39, -2.44, 12.78], [-2.81, -4.42, 13.06], [-14.24, -9.31, 13.09], [-11.86, -7.69, 13.31], [-3.73, -6.45, 13.4], [-11.54, -4.82, 13.62], [-10.94, -9.72, 13.65], [-1.68, -1.96, 13.93], [-5.42, -3.04, 14.51], [-13.54, -7.91, 14.51], [-3.73, -4.11, 15.09], [-5.31, -6.1, 15.37], [-4.71, -1.25, 15.4], [-12.52, -9.37, 15.62], [-15.23, -8.12, 15.71], [-12.84, -6.5, 15.93], [-2.61, -1.65, 15.96], [-11.86, -3.63, 16.24], [-2.71, -4.71, 16.82], [-5.42, -9.58, 16.82], [-4.39, -5.79, 17.4], [-13.64, -7.77, 17.69], [-3.41, -2.92, 17.72], [-1.03, -1.3, 17.93], [-3.73, -0.06, 18.03], [-11.54, -8.18, 18.24], [-10.94, -3.33, 18.28], [-12.52, -5.31, 18.56], [-5.42, -6.39, 19.14], [-2.71, -1.52, 19.14], [-14.6, -7.47, 19.71], [-5.32, -9.48, 19.98], [-4.71, -4.64, 20.07], [-12.43, -2.95, 20.23], [-4.36, -1.76, 20.35], [-2.02, -0.08, 20.5], [-13.41, -4.92, 20.61], [-11.91, -6.93, 20.83], [-13.51, -8.07, 21.31], [-5.35, -3.22, 21.58], [-15.24, -9.02, 22.01], [-2.72, -1.4, 22.28], [-14.23, -6.38, 22.6], [-11.83, -4.73, 22.47], [-3.5, -3.51, 22.49], [-11.5, -1.76, 22.83], [-10.99, -6.82, 22.91], [-12.38, -8.73, 22.98], [-10.72, -0.12, 23.69], [-13.32, -4.82, 23.72], [-3.43, -0.69, 24.23], [-5.04, -7.98, 24.62], [-12.44, -6.33, 24.63], [-13.74, -8.1, 24.54], [-4.34, -4.25, 39.6], [-6.7, -3.77, 38.3], [-5.17, -1.9, 37.02], [-4.45, -4.19, 34.63], [-6.79, -3.72, 33.33], [-5.26, -1.86, 32.03], [-4.62, -4.21, 29.51], [-6.94, -3.75, 28.17], [-5.39, -1.8, 26.99], [-3.57, -0.08, 39.6], [-11.34, -9.34, 38.3], [-9.82, -7.47, 37.02], [-3.67, -0.02, 34.63], [-11.43, -9.29, 33.33], [-9.9, -7.42, 32.03], [-9.1, -9.76, 29.65], [-11.46, -9.32, 28.5], [-10.18, -7.35, 27.14], [-11.31, -2.86, 39.6], [-2.83, -2.38, 38.3], [-1.3, -0.51, 37.02], [-11.41, -2.8, 34.63], [-2.92, -2.33, 33.33], [-1.39, -0.46, 32.03], [-11.55, -2.78, 29.7], [-3.04, -2.32, 28.3], [-1.39, -0.55, 27.02], [-5.12, -8.43, 39.6], [-7.47, -7.94, 38.3], [-5.95, -6.08, 37.02], [-5.22, -8.37, 34.63], [-7.56, -7.89, 33.33], [-6.03, -6.03, 32.03], [-5.34, -8.22, 29.65], [-7.67, -7.87, 28.2], [-6.22, -6.01, 26.76], [-7.44, -1.47, 39.6], [-9.79, -0.99, 38.3], [-13.69, -8.86, 37.02], [-7.54, -1.41, 34.63], [-9.88, -0.94, 33.33], [-13.77, -8.81, 32.03], [-7.64, -1.54, 29.68], [-9.98, -0.97, 28.41], [-13.81, -8.84, 27.43], [-12.08, -7.04, 39.6], [-14.43, -6.55, 38.3], [-12.91, -4.68, 37.02], [-12.19, -6.98, 34.63], [-3.69, -6.5, 33.33], [-13.0, -4.64, 32.03], [-12.1, -6.94, 29.82], [-3.73, -6.46, 28.4], [-13.16, -4.57, 27.0], [-8.21, -5.64, 39.6], [-10.57, -5.16, 38.3], [-9.04, -3.29, 37.02], [-8.32, -5.58, 34.63], [-10.66, -5.11, 33.33], [-9.13, -3.25, 32.03], [-8.42, -5.57, 29.52], [-10.77, -5.04, 28.34], [-9.28, -3.31, 26.83]], "largest_force_eV_per_A": 0.018}, "notes_on_the_results": {"warnings": ["YScO₃'s bare levels, and so the dipole, are those of its partly filled plane, and may be far from a real surface's. So may the line-up, where the crystals hardly bond."]}, "run_times": ["structure search with the learned potential PET-MAD and D3 (223 atoms): 635 s on 16 vCPUs (AMD EPYC).", "r²SCAN+rVV10 potentials and edges of a bulk crystal in our DFT code (20 atoms): 13 s on 16 vCPUs (AMD EPYC).", "HSE06 band edges of a bulk crystal in our DFT code (20 atoms): 14 s on 60 vCPUs (AMD EPYC).", "r²SCAN+rVV10 relaxation of a slab in our DFT code, 5 runs (63 to 223 atoms): 84 to 2,338 s each on 16 vCPUs (AMD EPYC, Intel Xeon).", "r²SCAN+rVV10 single point of a slab in our DFT code, 2 runs (223 atoms): 404 to 475 s each on 60 vCPUs (AMD EPYC, Intel Xeon).", "r²SCAN+rVV10 single point of a slab in our DFT code, 3 runs (63 to 160 atoms): 130 to 330 s each on 16 vCPUs (AMD EPYC, Intel Xeon)."]}